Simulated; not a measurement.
{"subject": "Diffusion of F as an interstitial along the coincidence interface of tetragonal MoSi2(110) with Ti-terminated TiN(111)", "series": ["Interstitials diffusing along the coincidence interface of tetragonal MoSi2(110) with Ti-terminated TiN(111), in which the moving element changes", "Diffusion of F as an interstitial along interfaces of MoSi2 (C11b), in which the liner or cap changes"], "method": "Plane-wave PAW r²SCAN, at a cutoff of 570 eV, with no spin–orbit coupling, zero-point energy, tunnelling or entropy. The periodic cell has 135 sites and one defect, 9.0 Å from its images. Its size is fixed, as are the atoms at its second interface, 13.6 Å away through the MoSi2 and 9.6 Å on the other side. The perfect crystal's cell has 81 sites, and meshes that are about as dense. The perfect crystal's lowest form was also relaxed in r²SCAN in a cell of 432 sites. That changes its lowest energy by -0.17 eV in r²SCAN, -0.16 eV in PBEsol and -0.16 eV in RPBE, and the segregation energies count from there. The perfect crystal's barriers are still the smaller cell's. A learned potential proposed the defect's forms and the hops between them, some of several atoms at once, from 4.5 Å into the MoSi2, where heights are negative, to 1.0 Å beyond the interface. The guest wasn't tried on the sites of the TiN or inside that, where it may lie lower. An optimiser of ours then relaxed on r²SCAN's forces the forms that might be lowest, and the forms and saddles of the lowest routes, aiming at 0.03 eV/Å, on 6 k-points and with a Gaussian smearing of 0.25 eV. Those runs had no spin. Hops in which atoms pass from site to site in a ring round the cell, or that take an antisite about half its width from the rest of the defect, were left out. Each relaxed hop was traced from end to end, in steps that move no atom by more than about 1 Å, so a short one may have no points but its ends and its top. No frequencies were calculated. Each energy is a single point on 35 k-points, with a search for lower electronic states, extrapolated from a smearing of 0.15 eV. There the program solves a few k-points and interpolates to the rest, and the search's trials take a coarser mesh. The other methods are such single points on r²SCAN's deciding structures, on 35 k-points, scaled to their own volume of MoSi2: PBEsol (510 eV, lengths × 0.9978) and RPBE (510 eV, lengths × 1.0101). Lengths, charges and moments are r²SCAN's. A route is a chain of hops that carries F on without end, at least partly along the named direction, and its migration barrier is its highest point over that defect's lowest form. Each migration barrier counts from the lowest state in its own cell, so where the interface binds the mover it can have a higher one than the crystal and still carry more.", "known_errors": "In random cases without a gap, a second search, twice as hard and on another potential, changed the easiest direction's value by 0.03 eV on average (2% of the mean value), and by over 0.1 eV in 4 of 32, and the other direction's by 0.02 eV on average (1% of the mean value), and by over 0.1 eV in 3 of 32. In tests, mostly of metals' grain boundaries, a new search in a cell of about twice the area changed the easiest direction's value by 0.15 eV on average (8% of the mean value), and by over 0.1 eV in 7 of 12, and the other direction's by 0.13 eV on average (6% of the mean value), and by over 0.1 eV in 3 of 11. One ordered boundary or interface at 0 K isn't a real one, which is more disordered and has many routes. In MoSi2 and WSi2 a defect's energy can converge slowly with the cell's size. So a weak binding's sign may differ at a lower coverage. ", "lab_check": "This sort missed its lab check, of activation energies along wires' interfaces. Differences between liners or caps were off by 0.39 eV, or 128% of their measured size. Real liners and caps are often amorphous, and ours are crystals.", "clean_interface": {"method": "r²SCAN", "surface_cells_of_wire_and_partner": [4, 9], "angle_between_their_shortest_lattice_vectors_deg": 0.1, "wire_strain_percent": 0, "partner_principal_strains_percent": [0.9, 0.6], "wire_thickness_A": 13.6, "partner_thickness_A": 9.6, "wire_atoms_in_a_full_layer": 12, "wire_atoms_added_at_the_interface": 0, "wires_outer_layers": [{"atoms": 12, "spacing_from_the_partners_first_layer_A": 2.34}], "pairs_across_the_interface": {"Mo-N": {"shortest_A": 3.6}, "Mo-Ti": {"shortest_A": 2.52, "within_3.77_A": {"pairs_per_nm2": 24.0, "mean_A": 3.26}}, "Si-N": {"shortest_A": 3.49}, "Si-Ti": {"shortest_A": 2.47, "within_3.25_A": {"pairs_per_nm2": 19.8, "mean_A": 2.66}}}, "work_of_separation_J_m2": 4.33, "work_of_parting_one_layer_within_the_wire_J_m2": 3.93, "found_by": "learned potentials' searches over translations and the number of the wire's formula units, with the lowest forms relaxed in r²SCAN. The orientation and termination were chosen, and the interface was kept sharp."}, "in_the_perfect_crystal": [{"defect": "F as an interstitial", "searched": {"PET-MAD": {"starts": 26, "forms": 2, "paths": 43}, "r²SCAN": {"forms": 2, "paths": 2}}, "forms": [{"form": "A", "F": {"neighbours_A": {"Si": [1.57]}, "next_atom_beyond_those_A": 1.97, "Voronoi_volume_A3": 10.6, "Bader_charge_e": -0.98}, "over_the_lowest_form_eV": {"r²SCAN": 0.0}}, {"form": "B", "F": {"neighbours_A": {"Si": [1.68]}, "next_atom_beyond_those_A": 2.13, "Voronoi_volume_A3": 10.2, "Bader_charge_e": -0.97}, "over_the_lowest_form_eV": {"r²SCAN": 0.08}}], "main_hops": [{"hop": 1, "between_forms": ["A", "B"], "atoms_that_move_A": [["F", 2.01]], "F_at_the_top": {"neighbours_A": {"Si": [1.67, 1.88], "Mo": [2.1]}, "next_atom_beyond_those_A": 2.51, "Voronoi_volume_A3": 10.1, "Bader_charge_e": -1.04}, "top_over_its_two_ends_eV": {"r²SCAN": [0.47, 0.39]}, "top_over_the_lowest_form_eV": {"r²SCAN": 0.47}}], "lowest_route_in_any_direction": {"hops_in_a_repeat": 2, "repeat_A": 3.2, "highest_hop": 1, "migration_barrier_eV": {"r²SCAN": 0.47, "PBEsol": 0.24, "RPBE": 0.29}}}], "at_the_interface": [{"defect": "F as an interstitial", "searched": {"PET-MAD": {"starts": 141, "forms": 41, "paths": 126}, "r²SCAN": {"forms": 6, "paths": 3, "further_tops_looked_at": 4}}, "forms": [{"form": "A", "F": {"height_A": 0.5, "neighbours_A": {"Ti": [2.01, 2.01, 2.03], "Mo": [2.08]}, "next_atom_beyond_those_A": 2.52, "Voronoi_volume_A3": 10.0, "Bader_charge_e": -0.82}, "over_the_lowest_form_eV": {"r²SCAN": 0.0}}, {"form": "B", "F": {"height_A": 0.49, "neighbours_A": {"Ti": [2.01, 2.01, 2.02], "Mo": [2.07]}, "next_atom_beyond_those_A": 2.51, "Voronoi_volume_A3": 10.0, "Bader_charge_e": -0.82}, "over_the_lowest_form_eV": {"r²SCAN": 0.02}}, {"form": "C", "F": {"height_A": 0.48, "neighbours_A": {"Si": [1.97], "Ti": [2.0, 2.0, 2.04]}, "next_atom_beyond_those_A": 2.49, "Voronoi_volume_A3": 10.1, "Bader_charge_e": -0.91}, "over_the_lowest_form_eV": {"r²SCAN": 0.29}}, {"form": "D", "F": {"height_A": 0.61, "neighbours_A": {"Ti": [1.94, 1.95, 2.0], "Si": [2.21]}, "next_atom_beyond_those_A": 2.45, "Voronoi_volume_A3": 10.1, "Bader_charge_e": -0.86}, "over_the_lowest_form_eV": {"r²SCAN": 0.57}}, {"form": "E", "F": {"height_A": 0.14, "neighbours_A": {"Si": [1.92], "Ti": [2.07, 2.12, 2.14], "Mo": [2.31], "N": [2.32]}, "next_atom_beyond_those_A": 2.67, "Voronoi_volume_A3": 9.9, "Bader_charge_e": -0.93}, "over_the_lowest_form_eV": {"r²SCAN": 1.08}}, {"form": "F", "F": {"height_A": 0.34, "neighbours_A": {"Ti": [2.02, 2.02, 2.02], "Mo": [2.04], "N": [2.19], "Si": [2.41]}, "next_atom_beyond_those_A": 2.77, "Voronoi_volume_A3": 9.8, "Bader_charge_e": -0.84}, "over_the_lowest_form_eV": {"r²SCAN": 1.09}}], "main_hops": [{"hop": 1, "between_forms": ["E", "D"], "atoms_that_move_A": [["F", 1.83]], "F_at_the_top": {"height_A": 0.26, "neighbours_A": {"Si": [1.75], "Ti": [1.97, 1.97]}, "next_atom_beyond_those_A": 2.3, "Voronoi_volume_A3": 10.8, "Bader_charge_e": -0.95}, "top_over_its_two_ends_eV": {"r²SCAN": [0.05, 0.57]}, "top_over_the_lowest_form_eV": {"r²SCAN": 1.14}}, {"hop": 2, "between_forms": ["C", "E"], "atoms_that_move_A": [["F", 1.82]], "F_at_the_top": {"height_A": 0.14, "neighbours_A": {"Ti": [1.91, 2.08], "Mo": [2.08], "Si": [2.27, 2.37], "N": [2.41]}, "next_atom_beyond_those_A": 2.79, "Voronoi_volume_A3": 10.5, "Bader_charge_e": -0.87}, "top_over_its_two_ends_eV": {"r²SCAN": [1.34, 0.54]}, "top_over_the_lowest_form_eV": {"r²SCAN": 1.63}}, {"hop": 3, "between_forms": ["D", "F"], "atoms_that_move_A": [["F", 1.74]], "F_at_the_top": {"height_A": 0.27, "neighbours_A": {"Ti": [1.93, 1.98], "Mo": [2.15], "N": [2.31], "Si": [2.33, 2.46]}, "next_atom_beyond_those_A": 2.75, "Voronoi_volume_A3": 10.5, "Bader_charge_e": -0.85}, "top_over_its_two_ends_eV": {"r²SCAN": [1.06, 0.54]}, "top_over_the_lowest_form_eV": {"r²SCAN": 1.63}}], "lowest_route_along_[-111]": {"hops_in_a_repeat": 6, "repeat_A": {"[-111]": 4.54, "the normal to [-111]": 7.84}, "highest_hop": 3, "migration_barrier_eV": {"r²SCAN": 1.63, "PBEsol": 1.49, "RPBE": 1.38}}, "lowest_route_along_the_normal_to_[-111]": {"hops_in_a_repeat": 6, "repeat_A": {"[-111]": 4.54, "the normal to [-111]": 7.84}, "highest_hop": 3, "migration_barrier_eV": {"r²SCAN": 1.63, "PBEsol": 1.49, "RPBE": 1.38}}}], "result": {"in the perfect crystal": {"migration_barrier_eV": {"r²SCAN": 0.47, "PBEsol": 0.24, "RPBE": 0.29}}, "along [-111]": {"migration_barrier_eV": {"r²SCAN": 1.63, "PBEsol": 1.49, "RPBE": 1.38}}, "along the normal to [-111]": {"migration_barrier_eV": {"r²SCAN": 1.63, "PBEsol": 1.49, "RPBE": 1.38}}, "segregation_energy_eV_negative_if_bound": {"r²SCAN": -4.12, "PBEsol": -4.06, "RPBE": -3.77}, "easiest_top_over_the_lowest_state_in_the_perfect_crystal_eV": {"r²SCAN": -2.49, "PBEsol": -2.57, "RPBE": -2.39}, "easiest_direction_less_the_perfect_crystal_eV": {"r²SCAN": 1.16, "PBEsol": 1.25, "RPBE": 1.09}, "agreement": "The methods agree on the sign. In r²SCAN, PBEsol and RPBE the migration barrier is higher along the interface. They span 0.16 eV, or 13% of the largest.", "with_the_segregation_energy_counted": {"about": "That difference plus the segregation energy is the change in the activation energy of the flux that this defect carries, while it's dilute and in equilibrium with the perfect crystal. A strongly bound one soon fills its sites, and then gains less. Another defect may carry more.", "easiest_direction_less_the_perfect_crystal_eV": {"r²SCAN": -2.96, "PBEsol": -2.81, "RPBE": -2.68}, "agreement": "The methods agree on the sign. In r²SCAN, PBEsol and RPBE that flux has a lower activation energy along the interface. They span 0.28 eV, or 9% of the largest."}, "log10_rates": {"about": "The common logarithm of (kT/h) exp(−E/kT), per second, with that migration barrier as E. The prefactor is assumed, and entropies and correlation are left out, so it may be off by a few powers of ten. It's for a defect that is already there.", "at_100_C": {"easiest direction": {"r²SCAN": -9.1, "PBEsol": -7.2, "RPBE": -5.7, "spread": 3.4}, "perfect crystal": {"r²SCAN": 6.5, "PBEsol": 9.6, "RPBE": 9.0, "spread": 3.1}}, "at_400_C": {"easiest direction": {"r²SCAN": 0.9, "PBEsol": 2.0, "RPBE": 2.8, "spread": 1.9}, "perfect crystal": {"r²SCAN": 9.6, "PBEsol": 11.4, "RPBE": 11.0, "spread": 1.8}}}}, "structures": {"of": "F as an interstitial, at the interface, relaxed in r²SCAN", "cell_A": [[9.0347, 0.0, 0.0], [4.4959, 7.8367, 0.0], [1.122, 0.6498, 23.1592]], "interface_at_z_A": 11.58, "symbols": "Mo Si Si Mo Si Si Mo Si Si Mo Si Si N N N N N N N N N Ti Ti Ti Ti Ti Ti Ti Ti Ti Mo Si Si Mo Si Si Mo Si Si Mo Si Si Mo Si Si Mo Si Si Mo Si Si Mo Si Si Mo Si Si Mo Si Si Mo Si Si Mo Si Si Mo Si Si Mo Si Si Mo Si Si Mo Si Si Mo Si Si Mo Si Si Mo Si Si Mo Si Si Ti Ti Ti Ti Ti Ti Ti Ti Ti N N N N N N N N N Ti Ti Ti Ti Ti Ti Ti Ti Ti N N N N N N N N N Ti Ti Ti Ti Ti Ti Ti Ti Ti F", "lowest_form_A": [[6.08, 7.78, 22.3], [3.79, 1.31, 22.15], [10.63, 2.57, 22.5], [10.6, 7.78, 22.23], [8.43, 1.29, 22.16], [6.06, 2.59, 22.18], [3.84, 3.87, 22.32], [6.07, 5.16, 22.48], [12.87, 6.44, 22.18], [8.34, 3.87, 22.3], [10.64, 5.1, 22.15], [8.3, 6.46, 22.19], [10.6, 6.02, 18.74], [7.62, 0.83, 18.73], [9.1, 3.43, 18.81], [4.58, 6.04, 18.8], [1.58, 0.82, 18.81], [3.08, 3.43, 18.8], [7.6, 6.05, 18.8], [4.58, 0.82, 18.74], [6.09, 3.43, 18.8], [9.11, 5.2, 19.95], [10.59, 7.78, 19.71], [7.58, 2.53, 19.94], [12.1, 5.19, 19.9], [13.57, 7.78, 19.94], [10.6, 2.55, 20.03], [6.1, 5.18, 20.01], [7.62, 7.78, 19.95], [4.6, 2.54, 19.9], [6.12, 5.19, 1.37], [8.37, 6.49, 1.29], [6.09, 7.79, 1.34], [10.62, 5.18, 1.33], [3.84, 6.49, 1.34], [10.6, 7.78, 1.28], [3.86, 1.25, 1.33], [6.11, 2.57, 1.34], [3.83, 3.86, 1.4], [8.35, 1.25, 1.38], [1.62, 2.58, 1.41], [8.36, 3.87, 1.34], [7.25, 3.22, 3.61], [9.51, 4.55, 3.6], [7.23, 5.84, 3.61], [2.73, 3.23, 3.62], [5.01, 4.54, 3.62], [11.74, 5.84, 3.6], [9.49, 7.14, 3.6], [7.25, 0.61, 3.61], [4.98, 1.91, 3.6], [4.98, 7.14, 3.61], [2.76, 0.62, 3.6], [9.49, 1.91, 3.61], [8.39, 1.27, 5.85], [10.67, 2.59, 5.85], [8.37, 3.89, 5.86], [3.87, 1.27, 5.86], [6.14, 2.59, 5.88], [3.87, 3.88, 5.86], [10.64, 5.19, 5.86], [12.91, 6.5, 5.88], [10.61, 7.79, 5.85], [6.12, 5.19, 5.88], [8.38, 6.5, 5.85], [6.11, 7.79, 5.86], [5.0, 7.15, 8.14], [2.76, 0.62, 8.14], [9.53, 1.93, 8.02], [9.49, 7.14, 8.1], [7.3, 0.64, 8.06], [5.0, 1.93, 8.13], [2.77, 3.25, 8.1], [5.02, 4.55, 8.19], [11.77, 5.84, 8.13], [7.27, 3.24, 8.14], [9.52, 4.55, 8.14], [7.24, 5.84, 8.19], [6.15, 5.2, 10.43], [8.43, 6.53, 10.5], [6.1, 7.88, 10.51], [10.64, 5.21, 10.34], [12.93, 6.48, 10.41], [10.63, 7.8, 10.13], [3.89, 1.27, 10.34], [6.13, 2.62, 10.4], [3.8, 3.84, 10.51], [8.41, 1.28, 10.25], [10.64, 2.57, 10.14], [8.45, 3.83, 10.51], [4.61, 2.57, 12.74], [6.06, 5.16, 12.97], [7.55, 7.74, 12.74], [7.55, 2.68, 12.75], [9.05, 5.16, 12.74], [10.39, 7.66, 12.7], [10.61, 2.56, 12.63], [12.13, 5.19, 12.74], [13.7, 7.68, 12.75], [6.07, 1.68, 13.91], [7.59, 4.3, 13.98], [9.03, 6.88, 13.96], [9.1, 1.68, 13.86], [10.59, 4.29, 13.87], [12.08, 6.9, 13.91], [3.07, 1.68, 13.87], [4.55, 4.28, 13.95], [6.08, 6.91, 13.98], [4.56, 0.81, 15.08], [6.06, 3.41, 15.16], [7.59, 6.04, 15.13], [7.58, 0.8, 15.06], [9.09, 3.42, 15.11], [10.58, 6.02, 15.08], [1.57, 0.81, 15.11], [3.06, 3.42, 15.08], [4.55, 6.02, 15.16], [10.58, 7.78, 16.3], [7.61, 2.55, 16.34], [9.1, 5.14, 16.35], [13.61, 7.79, 16.34], [10.6, 2.55, 16.34], [12.09, 5.15, 16.34], [7.56, 7.8, 16.35], [4.56, 2.55, 16.34], [6.08, 5.16, 16.39], [9.07, 6.9, 17.55], [6.1, 1.7, 17.55], [7.59, 4.3, 17.64], [12.12, 6.91, 17.55], [9.1, 1.68, 17.59], [10.61, 4.29, 17.58], [6.08, 6.91, 17.64], [3.08, 1.69, 17.58], [4.58, 4.3, 17.62], [7.56, 0.79, 12.08]], "top_of_the_easiest_route_A": [[6.08, 7.78, 22.3], [3.79, 1.31, 22.15], [10.63, 2.57, 22.5], [10.6, 7.78, 22.23], [8.43, 1.29, 22.16], [6.06, 2.59, 22.18], [3.84, 3.87, 22.32], [6.07, 5.16, 22.48], [12.87, 6.44, 22.18], [8.34, 3.87, 22.3], [10.64, 5.1, 22.15], [8.3, 6.46, 22.19], [10.6, 6.02, 18.74], [7.62, 0.83, 18.73], [9.1, 3.43, 18.81], [4.58, 6.04, 18.8], [1.58, 0.82, 18.81], [3.08, 3.43, 18.8], [7.6, 6.05, 18.8], [4.58, 0.82, 18.74], [6.09, 3.43, 18.8], [9.11, 5.2, 19.95], [10.59, 7.78, 19.71], [7.58, 2.53, 19.94], [12.1, 5.19, 19.9], [13.57, 7.78, 19.94], [10.6, 2.55, 20.03], [6.1, 5.18, 20.01], [7.62, 7.78, 19.95], [4.6, 2.54, 19.9], [6.11, 5.17, 1.37], [8.36, 6.47, 1.29], [6.09, 7.76, 1.33], [10.61, 5.16, 1.33], [3.84, 6.47, 1.33], [10.6, 7.76, 1.28], [3.85, 1.23, 1.33], [6.11, 2.54, 1.33], [3.82, 3.84, 1.4], [8.35, 1.23, 1.37], [1.61, 2.56, 1.4], [8.35, 3.85, 1.33], [7.24, 3.18, 3.6], [9.5, 4.5, 3.59], [7.22, 5.79, 3.61], [2.72, 3.18, 3.61], [5.0, 4.5, 3.61], [11.72, 5.79, 3.59], [9.48, 7.1, 3.59], [7.24, 0.57, 3.6], [4.97, 1.86, 3.58], [4.96, 7.1, 3.6], [2.74, 0.57, 3.59], [9.48, 1.87, 3.6], [8.37, 1.2, 5.84], [10.64, 2.53, 5.84], [8.35, 3.82, 5.87], [3.86, 1.21, 5.84], [6.12, 2.53, 5.86], [3.85, 3.82, 5.85], [10.62, 5.13, 5.85], [12.89, 6.43, 5.84], [10.59, 7.73, 5.84], [6.11, 5.13, 5.86], [8.37, 6.43, 5.84], [6.08, 7.72, 5.85], [4.98, 7.06, 8.1], [2.76, 0.56, 8.06], [9.48, 1.83, 8.05], [9.48, 7.06, 8.09], [7.26, 0.54, 8.05], [4.98, 1.85, 8.13], [2.75, 3.18, 8.06], [4.99, 4.46, 8.18], [11.75, 5.77, 8.12], [7.24, 3.15, 8.14], [9.5, 4.47, 8.14], [7.23, 5.74, 8.16], [6.1, 5.08, 10.4], [8.44, 6.44, 10.5], [6.22, 7.59, 10.18], [10.63, 5.13, 10.34], [12.88, 6.46, 10.5], [10.64, 7.73, 10.15], [3.84, 1.19, 10.31], [6.15, 2.43, 10.49], [3.78, 3.78, 10.52], [8.35, 1.19, 10.27], [10.66, 2.56, 10.08], [8.41, 3.75, 10.51], [4.64, 2.61, 12.73], [6.1, 5.2, 12.94], [7.62, 7.76, 12.75], [7.58, 2.61, 12.8], [9.07, 5.18, 12.74], [10.57, 7.81, 12.65], [10.8, 2.8, 12.68], [12.18, 5.19, 12.74], [13.54, 7.65, 12.82], [6.1, 1.7, 13.91], [7.61, 4.32, 13.95], [9.09, 6.93, 13.88], [9.06, 1.71, 14.0], [10.62, 4.37, 13.91], [12.07, 6.92, 13.92], [3.08, 1.7, 13.86], [4.59, 4.31, 13.96], [6.09, 6.97, 13.93], [4.58, 0.85, 15.06], [6.09, 3.43, 15.14], [7.59, 6.07, 15.13], [7.57, 0.84, 15.12], [9.09, 3.46, 15.14], [10.59, 6.06, 15.06], [1.55, 0.84, 15.1], [3.09, 3.44, 15.11], [4.58, 6.06, 15.16], [10.58, 7.79, 16.32], [7.61, 2.57, 16.36], [9.1, 5.17, 16.35], [13.61, 7.8, 16.36], [10.61, 2.57, 16.35], [12.1, 5.17, 16.35], [7.57, 7.81, 16.34], [4.57, 2.57, 16.35], [6.09, 5.18, 16.39], [9.08, 6.91, 17.54], [6.09, 1.71, 17.55], [7.59, 4.31, 17.64], [12.12, 6.91, 17.55], [9.11, 1.69, 17.6], [10.61, 4.31, 17.59], [6.08, 6.92, 17.64], [3.08, 1.69, 17.59], [4.59, 4.31, 17.62], [0.77, 1.3, 11.85]]}, "run_times": ["search for forms and paths on the learned potential PET-MAD (136 atoms): 2,115 s on 16 vCPUs (AMD EPYC).", "r²SCAN relaxations of forms, paths and saddles in the DFT code, 5 runs (136 atoms): 11 to 68 s each on one H100.", "force constants on the learned potential PET-MAD, from which DFT's optimiser starts, 3 runs (136 atoms): 75 to 91 s each on 8 vCPUs (AMD EPYC).", "search for forms and paths on the learned potential PET-MAD, 8 runs (82 to 136 atoms): 2 to 418 s each on 8 vCPUs (AMD EPYC, Intel Xeon).", "r²SCAN single point, with a search for lower electronic states, in the DFT code, 11 runs (136 to 433 atoms): 39 to 85 s each on one H100.", "PBEsol stresses of the perfect crystal, for its lattice, in the DFT code (3 atoms): 20 s on 16 vCPUs (AMD EPYC).", "PBEsol single point, with a search for lower electronic states, in the DFT code, 7 runs (135 to 433 atoms): 23 to 42 s each on one H100.", "RPBE stresses of the perfect crystal, for its lattice, in the DFT code (3 atoms): 19 s on 16 vCPUs (AMD EPYC).", "RPBE single point, with a search for lower electronic states, in the DFT code, 7 runs (135 to 433 atoms): 23 to 42 s each on one H100.", "r²SCAN single point, with a search for lower electronic states, in the DFT code (135 atoms): 921 s on 16 vCPUs (Intel Xeon).", "r²SCAN relaxations of forms, paths and saddles in the DFT code, 4 runs (82 atoms): 251 to 502 s each on 8 vCPUs (AMD EPYC 9755, Intel Xeon).", "r²SCAN single point, with a search for lower electronic states, in the DFT code, 5 runs (81 to 82 atoms): 350 to 1,269 s each on 8 vCPUs (AMD EPYC, AMD EPYC 9755, Intel Xeon, Intel Xeon 6975P-C).", "PBEsol single point, with a search for lower electronic states, in the DFT code, 4 runs (81 to 82 atoms): 134 to 253 s each on 8 vCPUs (AMD EPYC, AMD EPYC 9755).", "RPBE single point, with a search for lower electronic states, in the DFT code, 4 runs (81 to 82 atoms): 151 to 227 s each on 8 vCPUs (AMD EPYC, AMD EPYC 9755).", "r²SCAN relaxation (82 atoms): 84 s on 8 vCPUs (AMD EPYC).", "rev-vdW-DF2 stresses of the perfect crystal, for its lattice, in the DFT code (3 atoms): 36 s on 16 vCPUs (Intel Xeon).", "rev-vdW-DF2 single point, with a search for lower electronic states, in the DFT code, 2 runs (81 to 82 atoms): 183 to 249 s each on 8 vCPUs (AMD EPYC, Intel Xeon).", "r²SCAN relaxation (433 atoms): 38 s on one H100.", "rev-vdW-DF2 single point, with a search for lower electronic states, in the DFT code, 2 runs (432 to 433 atoms): 29 to 45 s each on one H100."]}